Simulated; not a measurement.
{"formula": "TlRu2(P2O7)2", "space_group": "P-1", "property": "altermagnetism and spin splitting", "method": {"name": "r²SCAN", "program": "dft", "known_error": "Its classing of a given order agreed with a second analysis for all 137 antiferromagnets in our tests, so it is as sure as the calculated order and structure."}, "notes": ["These values belong to the calculated collinear order, which may well not be the real one, and another order would have others.", "The values leave out spin–orbit coupling.", "The remaining notes are on the crystal's structure and ground state.", "The ground state's band edges weren't searched for again with spin–orbit coupling, so its gap with that may be too wide. The ground state's two gaps alone don't show whether spin–orbit coupling has inverted the bands.", "The magnetic orders were compared without spin–orbit coupling, which is strong on Ru, and can change which is lowest.", "r²SCAN can choose the wrong magnetic order, or give one to a crystal that really has none."], "caution": "The crystal's structure or ground state is in some doubt; see the notes after the results.", "structure": {"cell": {"a": 4.814, "b": 7.267, "c": 7.903, "alpha": 91.07, "beta": 92.34, "gamma": 105.42}, "sites": [["Tl", "1a", 0, 0, 0], ["Ru", "1b", 0, 0, 0.5], ["Ru", "1e", 0.5, 0.5, 0], ["P", "2i", 0.0272, 0.618, 0.751], ["P", "2i", 0.383, 0.7553, 0.3098], ["O", "2i", 0.0963, 0.8022, 0.6604], ["O", "2i", 0.1227, 0.3653, 0.0828], ["O", "2i", 0.1898, 0.5485, 0.3609], ["O", "2i", 0.1981, 0.8963, 0.3137], ["O", "2i", 0.3021, 0.5568, 0.7901], ["O", "2i", 0.3647, 0.2028, 0.5633], ["O", "2i", 0.4636, 0.7384, 0.1236]], "relaxed_in": "r²SCAN", "starting_structure": "a guess, made by putting other elements into another crystal's structure, and relaxing or resizing it with learned potentials"}, "values": {"is_altermagnet": false, "largest_spin_moment_within_a_sphere_μB": 1.03}, "ground_state": {"method": "r²SCAN", "program": "dft", "energy_above_hull_meV_per_atom": 0, "magnetic_order": "antiferromagnetic", "kind_of_order_is_decided_in_this_method": false}, "notes_on_the_results": {"notes": ["In the calculated order, spins are opposed in all of the Ru1–Ru1 pairs at 4.81 Å and in all of the Ru2–Ru2 pairs at 4.81 Å. An element's sites are numbered as they come in the structure. The real crystal's pattern can be another.", "It isn't an altermagnet, since a translation takes one spin's atoms to the other's, which makes the two spins' bands the same at every k-point. None of the orders that were searched is one.", "The remaining notes are on the crystal's structure and ground state.", "Without a U, the gap in r²SCAN of a compound with moments on an open d shell can be several times too narrow."]}}